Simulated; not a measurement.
{"film": "amorphous In–Ga–Zn oxide (In:Ga:Zn = 1:3:2)", "defect": "one Cl in place of an O", "series": "Cl atoms in place of O in amorphous In–Ga–Zn oxide (In:Ga:Zn = 1:3:2), from site to site", "method": "Plane-wave PAW DFT in our DFT code, at the one k-point (¼, ¼, ¼) and at the film's own fixed lattice. r²SCAN found the structures, with the middle of a smooth cutoff at 330 eV in the searches and then at 540 eV. HSE06, DD-PBE0 and HISS are single points at those structures, at 510 eV. DD-PBE0 has 1/ε∞ = 0.294 of exact exchange, by the film's calculated ε∞, and HISS is a double range-separated hybrid. An even number of electrons was relaxed without spin, and then tested for a lower magnetic state in r²SCAN, but not in the hybrids. \"HSE06, relaxed\" is no single point, but has each structure converged again in HSE06. At each charge DFT relaxed starting structures about the site. Where a first round of those gave a form of the wanted sort, with an even number of electrons, a learned potential proposed more. The lowest form of that sort was taken, which needn't be the lowest in the cell. Where hops were searched, it then settled, step by step, into any lower minimum that it reaches with its charge kept, either over less than 0.2 eV or, if that minimum is no hop away, by a way no higher than its lowest hop. The film wasn't annealed about it. At +1 it's the ion Cl⁻ at the chosen O's site, or within 2.5 Å of it. At −1, r²SCAN searched for a form that traps two further electrons on metals, of which one lies within 4.2 Å of that site or of the ion. Where there is none, or the level (+1/−1) lies over the conduction edge, it's a shallow donor as far as this search shows, and any such trap is at most metastable. Its starts had the ion at or beside its site, so that form and level are for an ion that has had no time to diffuse away. Parting into a neutral vacancy and a distant ion is often lower, and is estimated apart, where both were calculated. That adds the vacancy's formation energy to that of the added ion that is its cell's lowest in r²SCAN, with no interaction or barrier. Charge 0 wasn't searched, since all three traps of one electron that we tested gave it to the band in a larger cell. A hop moves the defect by over 1.5 Å, or changes which anions are bonded to each other. It keeps its charge all the way, and in r²SCAN has a barrier back of at least 0.15 eV. Ways on which the charge leaves for a band weren't aimed at, and don't count. A move of under 2.5 Å counts only if the ion both loses a metal and gains one. Changing places with an O was hardly searched. A hop may only cross the void that it's in, and leaving that can take several times as much, so the lowest doesn't show how mobile it is. Its hops were aimed at places between the film's atoms. Most leave its own site vacant, though an O may move in. Those by way of a second vacancy, which may be far lower, weren't searched. A hop's barrier is r²SCAN's highest saddle over the start, with no zero-point energy or correction for images. Where it has several, those within 0.1 eV of that one were tested too, and some lower ones, as where its prefactor is large. Its rate adds the waiting time over any of them that lengthens the wait by a quarter or more in some method. An untested one may still be the slowest. A rate is along that one way, and counts no time in any minimum but the start. A hop's end may fall further. A single hop may be undone, so these aren't the activation energies of diffusion. Climbing-image nudged elastic bands (NEBs) ran towards the likeliest neighbouring minima. A saddle was sought at each hump, and any that converged was relaxed down both sides, until saddles, or NEBs with no hump, joined the two ends, or a few rounds had run. The lowest hops found are given, with each sort of end in turn. Rates are from harmonic transition-state theory with quantum modes and no thermal expansion, times Skodje and Truhlar's tunnelling factor for a parabolic barrier. A prefactor is one saddle's rate divided by exp(−barrier/kT), so it includes the zero-point energy, which the barrier leaves out. Every method's rate has r²SCAN's prefactor, in which any other mode within 15 cm⁻¹ of zero counts as 15. The modes are the whole cell's, at the lower cutoff. Structures and charges are r²SCAN's. A way that was still unjoined after a few rounds of NEBs was dropped, unless those put it under every joined hop, in which case more were run. In, Ga and Zn count as bonded to O, F or N within 2.65, 2.35 and 2.5 Å, and to Cl within 0.35 more. Two anions are bonded within 2.1 Å, or 2.3 with Cl. A metal's count of O leaves out an added O₂. Its bond to O is broken or made if it passes that length by 0.15 Å on both sides.", "film's_making": "The film is modelled by 8 cubic, periodic and stoichiometric cells of 168 atoms, with no surface and no hydrogen of their own. A learned potential cooled each from a melt, at 10 K/ps from 1,900 to 700 K, at no pressure. r²SCAN relaxed the cells to zero pressure, though a cube keeps a shear stress of about 1 GPa, and aged them: it put a vacancy (neutral, and +2) or a proton at each O, or a hydride beside each metal atom, relaxed, undid that and relaxed again, and kept any form that was over 0.04 eV lower with no O–O or metal–metal bond. A wider search can still find lower ones. A sputtered or ALD film isn't made so, and its structure may differ.", "known_errors": "At 14 sites of seven such defects in two compositions, r²SCAN's search was repeated with about twice the starts and paths. Two, of F and Cl in an O's place, found lower starts and hadn't ended. Of the others' 14 lowest barriers, eight stayed within 0.05 eV, and six fell, by 3 to 23%, so a lower hop is often missed. Converged again in cells four times as large, in r²SCAN at the lower cutoff, 13 barriers moved by 0.06 eV (root mean square; 4% of their mean), and one of them by about 20%. Another, which moves 26 atoms, didn't converge there. At the same structures, 94 r²SCAN barriers, none of them O₂'s, differed in VASP by 0.05 eV (root mean square; 4% of their mean), and the oxide ion's by 9%. Against the RPA at the same structures, 131 barriers of F, Cl, N₂ and the oxide ion differed by 8% in r²SCAN, 4% in HSE06, 5% in DD-PBE0 and 14% in HISS (root mean squares, over their mean of 1.3 eV). These defects' prefactors weren't tested, and nor was the harmonic approximation.", "lab_check": "We know of no measured barrier or rate that is surely this defect's, so these values are unchecked.", "cell": {"atoms": "In12 Ga36 Zn24 O96", "side_Å": 12.82, "film's_density_g/cm³": 5.48}, "site": "cell 1, site 145 (Ga2Zn), an O that was chosen at random, apart from its cell's others", "charges": [{"charge": "+1", "start": {"it_is": "a chloride ion", "its_anions": [{"atom": "Cl", "its_metals_(and_how_many_O_each_has)": "Ga at 2.22 Å (3 O), Zn at 2.39 Å (4 O)", "Bader_charge_e": -0.63}]}, "search": "18 relaxations at neighbouring places, 14 NEBs and 12 saddles, some of which may be the same", "hops": [{"hop": "Cl moves to another place", "its_move_Å": 3.33, "its_metals": {"kept": "Ga", "lost": "Zn", "gained": "InGaZn"}, "from_its_site_at_the_start_and_the_end_Å": [1.7, 2.0], "an_O_ends_within_1_Å_of_where_it_was": false, "saddles_on_the_way": 4, "at_the_highest": "a rearrangement on the way", "film's_change": {"furthest_move": "Cl by 3.33 Å", "move_over_0.5_Å": "1 Cl, 8 O, 5 Ga, 1 Zn and 1 In", "bonds_broken": "1 In–O, 2 Ga–O and 2 Zn–O", "bonds_made": "2 In–O and 3 Ga–O"}, "saddle": {"its_unstable_mode_moves_most": "O", "its_anions": [{"atom": "Cl", "its_metals_(and_how_many_O_each_has)": "Ga at 2.42 Å (4 O), Ga at 2.52 Å (4 O), Zn at 2.78 Å (4 O), In at 2.99 Å (5 O)", "Bader_charge_e": -0.7}], "moving_O's_metals": "Ga at 1.85 Å (4 O), Zn at 1.95 Å (4 O), Ga at 2.31 Å (5 O)", "atoms_within_3.5_Å_of_the_moving_O_xyz": "O 0.00 0.00 0.00; Ga -0.77 1.50 -0.76; Zn 1.42 -0.99 -0.91; Ga -0.37 -1.49 1.73; Ga 0.12 1.49 1.99; O 0.71 -0.17 2.50; O -0.31 -2.68 0.33; O -0.23 2.69 0.61; O -2.55 1.19 -0.40; O 0.21 2.27 -2.10; O -2.12 -1.00 2.20; O 2.28 0.35 -2.24; Ga -3.09 -0.02 0.91; O 2.89 -1.55 0.27; Ga -1.87 -2.64 -0.69; Zn 2.64 -0.69 1.95; O -1.24 -2.22 -2.31; Ga 2.05 2.16 -1.78", "imaginary_wavenumber_cm⁻¹": 59}, "end": {"it_is": "a chloride ion", "its_anions": [{"atom": "Cl", "its_metals_(and_how_many_O_each_has)": "Ga at 2.39 Å (4 O), Ga at 2.69 Å (4 O), Zn at 2.73 Å (4 O), In at 2.83 Å (5 O)", "Bader_charge_e": -0.69}]}, "end_over_the_start_eV": {"r²SCAN": 1.57, "HSE06": 1.76, "DD-PBE0": 1.85, "HISS": 2.18}, "barrier_eV": {"r²SCAN": 1.73, "HSE06": 1.88, "DD-PBE0": 1.95, "HISS": 2.22, "HSE06, relaxed": 1.89}, "barrier's_range_across_methods": {"eV": 0.5, "percent_of_their_mean": 26}, "zero-point_change_eV": -0.07, "other_saddles_that_slow_it": [{"over_r²SCAN's_highest_eV": {"r²SCAN": 0.0, "HSE06": -0.06, "DD-PBE0": -0.08, "HISS": -0.19}, "imaginary_wavenumber_cm⁻¹": 58, "zero-point_change_eV": -0.03, "prefactor_THz": {"100 °C": 5.6, "250 °C": 4.7, "400 °C": 4.4}}], "rates": {"100 °C": {"prefactor_THz": 40.0, "log10_of_the_rate_per_second": {"r²SCAN": -10.6, "HSE06": -12.1, "DD-PBE0": -12.9, "HISS": -16.5, "HSE06, relaxed": -12.2}, "range_in_decades": 5.8}, "250 °C": {"prefactor_THz": 28.0, "log10_of_the_rate_per_second": {"r²SCAN": -4.0, "HSE06": -5.1, "DD-PBE0": -5.6, "HISS": -8.0, "HSE06, relaxed": -5.2}, "range_in_decades": 4.0}, "400 °C": {"prefactor_THz": 24.0, "log10_of_the_rate_per_second": {"r²SCAN": -0.4, "HSE06": -1.2, "DD-PBE0": -1.6, "HISS": -3.4, "HSE06, relaxed": -1.2}, "range_in_decades": 3.0}}, "notes": ["At the end, relaxing in HSE06 led to another structure, with a move of 1.8 Å, so that has no value.", "In HISS there is little or no barrier back, so the end wouldn't last.", "Its rates count the other saddle given too, while the barrier and the prefactor beside them are those of r²SCAN's highest alone. A height over it is from single points at both saddles, as the search left them, with spin tested only at a narrow gap. Relaxed HSE06 takes HSE06's.", "Much of the cell rearranges on the way, so its barrier and prefactor may depend strongly on the cell's size."]}], "barriers_of_the_other_hops_that_were_found,_in_r²SCAN_at_the_lower_cutoff_eV": [2.17, 3.11, 3.58]}], "note_on_the_runs": "A run of rough relaxations has up to four, with the time of all and the steps of the longest.", "run_times": ["rough r²SCAN relaxations of a search, in our DFT code, 5 runs (168 atoms): 369 to 1,124 s each on 4 vCPUs (AMD EPYC, Intel Xeon).", "rough r²SCAN bands, with their saddles and descents, in our DFT code, 14 runs (168 atoms): 264 to 7,266 s each on 4 vCPUs (AMD EPYC, Intel Xeon).", "r²SCAN saddle search and single point, in our DFT code (168 atoms): 656 s on 8 vCPUs (Intel Xeon).", "single points in HSE06, DD-PBE0, HISS, with the search for lower states, in our DFT code, 2 runs (168 atoms): 41 to 45 s each on one H100.", "HSE06 saddle search and single point, in our DFT code (168 atoms): 31 s on one H100.", "r²SCAN relaxation and single point, in our DFT code (168 atoms): 590 s on 8 vCPUs (Intel Xeon).", "HSE06 relaxation and single point, in our DFT code (168 atoms): 32 s on one H100.", "the whole cell's rough r²SCAN force constants, by finite differences, in our DFT code, 3 runs (168 atoms): 180 to 220 s each on one H100.", "single points in r²SCAN, HSE06, DD-PBE0, HISS, with the search for lower states, in our DFT code, 2 runs (168 atoms): 42 to 58 s each on one H100."]}